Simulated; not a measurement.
{"what": "One Ar atom of 25 eV hits TiN(111), with a full layer of O in the places of the next N, along the normal, as an ion from a plasma would", "aimed_at": "point 1 of an evenly scattered sequence", "series": "Other records change one of the energy, the projectile, the angle, the aim and the surface.", "method": "Born–Oppenheimer dynamics on r²SCAN forces from plane-wave PAW DFT in VASP, at a cutoff of 400 eV, with the PAW files Ti_sv_GW, N_GW_new, O_GW_new and Ar_GW, the Γ point, Gaussian smearing of 0.2 eV and no dipole correction. Our script moved the atoms by velocity Verlet, with a varying time step. The slab was relaxed in r²SCAN, to forces of 0.04 eV/Å, and starts at rest, with no thermal or zero-point motion. The Ar arrives as a neutral atom with 25 eV far from the surface, and stands for an ion that has been neutralised on its way in. The atoms at the slab's back are on weak springs, with friction and a mass of at least 16 daltons, so that they take up the shock as a deep solid would. Atoms over 5.1 Å to the side of the first contact have a weaker friction, which takes up what would have spread sideways, unless the projectile has touched them or they're off their sites. Spin-polarised states are tried as atoms come loose, but only for H and for those with two or more unpaired electrons when free, and not always for fast ones, which can be taken out from 1 Å beyond a bond's length. If a trial's state is lower, and the atom or group that gains the moment is loose, that gets the difference back as motion, having been pulled back by too high a state. Otherwise the difference is lost. Whatever comes clear of the slab is taken out of the cell, and its energy is corrected for the rest of its way by calculating it and the slab apart. The run ends 60 fs after the last atom had 1 eV or was on its way out, or at a limit of time or steps. It goes on for up to 510 fs after the hardest collision while a halogen, or a projectile heavier than He, is driven in and most of the energy is potential, since it may then rebound. If a bond has changed, an atom other than H is over 2 Å from its place, or the slab has gained or lost an atom, it's then relaxed with its back held, which is a sudden quench.", "surface": "The slab was cut from the bulk crystal, with 7 atomic layers, of which 4 are Ti. The lowest 3 are held at the bulk's places. A held layer of O covers its back. The full, ordered layer is an idealised ending. For this impact it was repeated sideways, to 1.75 times the area. The cell is Ti₈₄N₆₃O₄₂, over 162 Å², and 9.2 Å thick. Here only 63 atoms count as its back, and the rest are free.", "known_errors": "This is one trajectory, and no yield or mean. The first collision changes smoothly with the aim and the energy, but what leaves and what damage stays can change wholly with a shift of a few tenths of an Å, as a real surface's vibrations would bring. The surface is undamaged, where one under a plasma is soon disordered. The electrons stay in their ground state, so an ion's neutralisation energy and any heating of the electrons are left out. Along the part of its path that lies no more than 1 Å outside the slab, Lindhard and Scharff's formula puts the projectile's loss to them at 0.3 eV (1% of its energy), which is only a rough guide for so slow an atom. The usual cells' sizes and frictions were tested with the learned potential NEP89 and a ZBL repulsion, on 780 impacts of Ar at 25 to 75 eV on 13 surfaces, against cells of about 800 to 1,500 atoms, which for the amorphous ones were wider but no deeper. The projectile's fate was the same in 97%, and the energy that it kept differed by a mean 0.4% of the impact's. Where either cell lost an atom off its top, both lost as many in about 70%. The counts of broken bonds differed by 28% of their mean. This sort of impact hasn't been checked against measurements.", "depths": "Depths count down from the host's top, which is the highest atom of its own elements in the slab at rest, outside any loose molecule, and are negative above that. Bonds are judged by distance.", "first_atoms_near_the_line_of_flight_in_r²SCAN": [{"atom": "O", "depth_Å": -0.93, "off_the_line_by_Å": 0.46, "bonded_to": "3 Ti", "its_shortest_bond_Å": 1.96, "Bader_charge_e": -1.17}, {"atom": "Ti", "depth_Å": 0.0, "off_the_line_by_Å": 1.34, "bonded_to": "3 N and 3 O", "its_shortest_bond_Å": 1.96, "Bader_charge_e": 2.06}, {"atom": "Ti", "depth_Å": 0.0, "off_the_line_by_Å": 1.8, "bonded_to": "3 N and 3 O", "its_shortest_bond_Å": 1.96, "Bader_charge_e": 2.06}, {"atom": "N", "depth_Å": 1.25, "off_the_line_by_Å": 1.35, "bonded_to": "6 Ti", "its_shortest_bond_Å": 2.12, "Bader_charge_e": -1.8}], "outcome_in_r²SCAN": "The Ar is reflected, and keeps 2.86 eV (11.4% of its energy). Nothing else leaves within 259 fs. No bond is left broken or new.", "the_trajectory_in_r²SCAN": {"fs": 259, "steps": 118, "the_projectile's_greatest_depth_Å": -1.32, "its_closest_approaches_Å": {"N": 2.94, "O": 1.58, "Ti": 1.99}, "what_came_clear": [{"what": "Ar", "through": "the top", "clear_after_fs": 172, "kinetic_energy_far_away_eV": 2.86, "degrees_from_the_normal": 6, "turned_by_degrees": 174, "cost_of_the_rest_of_its_way_when_taken_out_eV": 0.02}], "greatest_kinetic_energy_of_one_of_the_slab's_atoms_eV": {"Ti": {"in_the_trajectory": 3.2, "from_a_head-on_collision_of_two_free_atoms": 24.8}, "N": {"in_the_trajectory": 2.29, "from_a_head-on_collision_of_two_free_atoms": 19.22}, "O": {"in_the_trajectory": 9.35, "from_a_head-on_collision_of_two_free_atoms": 20.42}}, "where_the_energy_is_at_the_end_eV": {"the_motion_of_all_that_left": 2.86, "the_motion_of_all_that_stayed": 7.28, "potential_energy": 8.37, "taken_up_by_friction": 6.21, "lost_by_the_total's_error": 0.28}, "some_steps": {"columns": ["fs", "the projectile's depth, Å", "its kinetic energy, eV", "its nearest atom, Å", "the slab's kinetic energy, eV", "the potential energy, eV"], "rows": [[1.2, -4.2, 25.02, "O 3.30", 0.0, -0.02], [7.1, -3.55, 24.85, "O 2.66", 0.0, 0.13], [13.0, -2.91, 23.2, "O 2.05", 0.07, 1.71], [20.4, -2.2, 13.8, "O 1.59", 2.63, 8.57], [23.1, -2.0, 9.6, "O 1.60", 5.57, 9.83], [32.2, -1.56, 3.1, "Ti 2.05", 11.26, 10.6], [68.5, -1.5, 0.74, "O 2.35", 7.15, 16.98], [93.5, -2.13, 1.96, "O 2.77", 7.84, 14.5], [113.1, -2.76, 2.39, "O 3.04", 7.57, 13.7], [132.7, -3.43, 2.58, "O 2.83", 11.22, 9.1], [151.0, -4.09, 2.82, "O 2.83", 9.41, 10.01], [169.3, -4.77, 2.87, "O 3.67", 9.38, 9.32], [210.9, null, null, null, 8.9, 8.5], [253.0, null, null, null, 6.81, 9.02]]}}, "the_hardest_collision": {"about": "The step with the greatest force on the projectile, before anything had left. Its potential energy counts from the slab at rest and the projectile far away, and is a single point in each method on r²SCAN's structures. ", "fs": 23.1, "depth_Å": -2.0, "nearest_atom": "O", "distance_Å": 1.6, "r²SCAN_force_eV_per_Å": 23.4, "the_projectile's_kinetic_energy_eV": 9.6, "potential_energy_eV": {"r²SCAN": 9.84, "r²SCAN+rVV10": 9.63, "PBEsol": 9.14, "RPBE": 10.33}, "the_methods'_spread": "1.19 eV, which is 5% of the impact's energy"}, "starting_structure": {"about": "36 atoms at and beneath the first contact, relaxed in r²SCAN. All places are in Cartesian Å, with x and y from the aim, and z from the host's top. The line of flight crosses x = y = 0 at z = 2.92.", "cell": [[-12.934, -4.481, 0.0], [10.347, -8.961, 0.0], [0.0, 0.0, 23.2]], "atoms": ["O 0.41 0.22 0.93", "O -2.18 -1.27 0.93", "O -2.18 1.71 0.93", "O 0.41 -2.77 0.93", "O 0.41 3.21 0.93", "O 2.99 -1.27 0.93", "O 2.99 1.71 0.93", "Ti -1.32 0.22 0.00", "Ti 1.27 -1.27 0.00", "Ti 1.27 1.71 0.00", "Ti -1.32 -2.77 0.00", "Ti -1.32 3.21 0.00", "Ti 3.85 0.22 0.00", "Ti -3.91 -1.27 0.00", "Ti -3.91 1.71 0.00", "Ti 1.27 -4.26 0.00", "Ti 3.86 -2.77 0.00", "N -0.46 -1.27 -1.25", "N -0.46 1.71 -1.25", "N 2.13 0.22 -1.25", "N -3.04 0.22 -1.25", "N 2.13 -2.77 -1.25", "N 2.13 3.21 -1.25", "N -3.04 -2.77 -1.25", "N -0.46 -4.26 -1.25", "N -3.04 3.21 -1.25", "Ti 0.41 0.22 -2.49", "Ti -2.18 -1.27 -2.49", "Ti -2.18 1.71 -2.49", "Ti 0.41 -2.77 -2.49", "Ti 0.41 3.21 -2.49", "Ti 2.99 -1.27 -2.49", "Ti 2.99 1.71 -2.49", "N -1.32 0.22 -3.72", "N 1.27 -1.27 -3.72", "N 1.27 1.71 -3.72"]}, "run_times": ["r²SCAN relaxation in VASP (189 atoms): 7,302 s on 32 vCPUs (Intel Xeon).", "single points of a free atom or molecule in VASP, in several spin states (r²SCAN) (1 atoms): 32 s on 16 vCPUs (AMD EPYC).", "a leg of a r²SCAN trajectory in VASP, 5 runs (190 atoms): 9,061 to 12,511 s each on 32 vCPUs (AMD EPYC, Intel Xeon).", "single points in VASP (r²SCAN, r²SCAN+rVV10, PBEsol, RPBE), 2 runs (189 to 190 atoms): 2,372 to 2,502 s each on 32 vCPUs (AMD EPYC, Intel Xeon).", "single points of a free atom or molecule in VASP, in several spin states (r²SCAN, r²SCAN+rVV10, PBEsol, RPBE) (1 atoms): 54 s on 16 vCPUs (AMD EPYC).", "r²SCAN relaxation in VASP, after an impact (189 atoms): 5,658 s on 32 vCPUs (AMD EPYC).", "r²SCAN single point in VASP, with Bader's charges by critic2 (189 atoms): 1,121 s on 32 vCPUs (AMD EPYC)."]}